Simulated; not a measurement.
{"capacitor": "A film of polar (Pca2₁) Hf₀.₅Zr₀.₅O₂ (111), 6 cation planes thick, at the polar bulk's lattice, between Ru(0001) electrodes, polarised upwards, with one added O atom just above cation plane 5 (by its place in the cubic fluorite)", "model": "It's a periodic stack at 0 K, which starts as one domain with abrupt, coherent interfaces, though the search may move their outermost anions. One slab of the electrode joins the film's top to the next image's bottom, which shorts the capacitor. The cell's area is 45.3 Å², each plane has 4 of the film's cations, and the electrodes are strained onto it. The alloy is one ordered arrangement, with the same composition in every layer, so its gap can differ from a random alloy's. Unless a change is named, the film starts stoichiometric, with each face ending in a whole plane of O, one for each outermost cation. Its polar axis is at about 55° to its normal. Polarisation is counted from the cubic fluorite's, with every O kept between its two planes of cations.", "method": "Plane-wave PAW DFT in VASP 6.6.1 at 520 eV, with 4 irreducible k-points, Gaussian smearing of 0.15 eV and no spin. For each face the learned potential PET-MAD proposed structures, from a basin-hopping search of the registry and the outermost atoms' places, at one orientation of the electrode. Where it found several low ones, they were ranked by three DFT steps each, in a film of 4 cation planes whose middle was held as in the bulk. The whole stack's atoms and its third cell vector were then relaxed in r²SCAN+rVV10, with PET-MAD proposing the steps. Every other method is a single point on that structure. In that relaxed stack PET-MAD tried 24 places for the atom. PET-MAD can miss a charged form or a better site, so a last start was copied from the ion that DFT found in another of our calculations. After three DFT steps the potential's best starts, and then that one, had 3.10 eV, 3.10 eV and 0.00 eV over the one that was relaxed in r²SCAN+rVV10, as a neutral cell. The defect repeats every 45 Å² (2.2×10¹⁴ cm⁻²), with its nearest image 7.1 Å away. A defect can trade electrons with the electrodes, and a charged one is then a sheet of charge, which can cost more than a dilute one would. The O comes from O₂ at 0 K, with no zero-point energy or correction of the molecule's binding. Where atoms took each other's sites, the defect is given where it ended. The bands' shifts are those of the electrostatic potential at the cations. A barrier is the distance from the Fermi level to the film's band edge, extrapolated to its outermost cations along the straight line of the electrostatic potential at its middle's atoms, whose slope is the field. In a polar (001) fluorite that line is fitted with a tail from each face, which falls to 31% a plane, so its field is the one that the middle would have without the faces' distortions. r²SCAN+rVV10's edges are those of a crystal that repeats the film's middle, on a Γ-centred mesh and without spin–orbit coupling. A layer's offset is null where it lacks a fifth or more of the bulk's anions.", "known_errors": "These energies have no measured values to be checked against. Faces of nearly the same energy can have very different barriers, and the search can miss a lower one. Between HfO₂, Hf₀.₅Zr₀.₅O₂ and ZrO₂ on one electrode, beyond the usual shift between those films, 30% of the barriers differed by over 0.25 eV (14% of their mean), and the worst by 2.5 eV, which can reverse the change on switching. So such a difference may come from the face that was found, and not from the film or electrode.", "numerical_checks": "The relaxation took 19 DFT points, and left a largest force of 0.027 eV/Å. A single point with spin ended with no moment over 0.05 µB.", "doubts": ["Some of these results are doubtful; see the notes after them."], "the_film's_bulk": {"lattice": "stress-free", "atoms_in_its_cell": 12, "that_cell's_r²SCAN+rVV10_edges_A": [5.245, 5.035, 5.057], "angles_deg": [90.0, 90.0, 90.0], "gaps_eV": {"r²SCAN+rVV10": 4.59, "PBEsol": 4.03, "LDA": 3.97, "RPBE": 4.14, "TASK": 5.33, "HSE06": 5.75}, "the_polar_phase's_r²SCAN+rVV10_polarisation_across_the_film_uC_per_cm2": 31.9, "its_PBEsol_optical_permittivity": 5.31}, "the_electrodes": {"crystal": "hcp Ru", "face": "Ru(0001)", "r²SCAN+rVV10_bulk_a_b_c_A": [2.699, 2.699, 4.255], "principal_strains_to_fit_the_film_percent": [2.6, -0.1], "atomic_planes": 6, "atoms_in_its_first_plane": {"Ru": 7}}, "without_the_defect": {"outcome": "It stays polar, with 109% of the bulk's polarisation across its middle.", "r²SCAN+rVV10_barriers_at_the_bottom_and_top_eV": {"for_electrons": [1.82, 2.02], "for_holes": [2.77, 2.56]}, "r²SCAN+rVV10_upward_field_MV_per_cm": 1.4}, "r²SCAN+rVV10_surroundings": {"the_moved_or_added_atom": {"height_above_the_bottom_cation_plane_A": 12.81, "its_nearest_atoms_A": "Hf 1.97; Hf 2.10; Zr 2.24; O 2.57; O 2.60; O 2.60; O 2.71; O 2.78", "Bader_charge_e": -1.31}, "electrons_that_the_electrode's_own_atoms_gain_at_the_bottom_and_top_by_Bader": [-0.62, -0.23], "cation_planes_from_the_bottom": {"height_A": [0.0, 2.87, 5.79, 8.73, 11.68, 14.64], "cations'_offset_above_their_layer's_anions_A": [0.37, 0.43, 0.5, 0.51, 0.5, 0.21], "that_offset_in_the_bulk_A": [0.17, 0.17, 0.17, 0.17, 0.17, 0.17], "states_at_the_Fermi_level_per_eV_and_cation": [0.031, 0.0013, 9e-05, 0.00016, 0.0043, 0.088], "cations'_mean_Bader_charge_e": [2.61, 2.67, 2.67, 2.67, 2.67, 2.53], "that_offset_without_the_defect_A": [0.16, 0.19, 0.18, 0.18, 0.18, 0.23], "the_defect's_shift_of_the_bands_against_the_Fermi_level_eV": [0.31, 0.63, 0.57, 0.32, 0.01, -0.06]}}, "r²SCAN+rVV10_structure": {"formula": "O49Hf12Zr12Ru42", "cell_A": [[-3.486, 6.227, 0.0], [-7.27, 0.0, 0.0], [1.923, 0.668, 30.838]], "only_these_atoms_are_printed": "those within 4.5 Å of the defect", "atoms_x_y_z_A": "Zr -3.31 0.16 8.66; O -2.83 2.24 9.40; O -8.65 5.45 9.61; O -7.39 1.69 9.76; O -4.99 2.53 10.73; O -2.98 0.10 10.82; O -8.48 3.44 11.19; Hf -3.02 2.20 11.48; Zr -6.77 2.25 11.71; Zr -8.16 5.45 11.73; Hf -4.67 5.50 11.82; O -6.52 0.16 12.00; O -6.32 4.32 12.40; O -1.48 1.25 12.56; O -3.43 3.87 12.59; O -4.25 1.15 12.81; O -8.32 4.95 13.86; O -6.79 2.30 13.94; O -4.75 5.39 14.07; Zr -2.96 4.37 14.52; Hf -6.43 4.31 14.59; Hf -4.88 1.12 14.67; Zr -1.09 1.12 14.78; O -4.75 3.07 15.19; O -3.10 0.31 15.21; O -2.12 2.77 15.29; O -6.49 0.07 15.31"}, "notes_on_the_results": {"doubts": ["Atoms near the defect ended up to 1.6 Å from their sites, so the energy includes their moving, and it may be spread over several sites.", "Atoms of the film over 6 Å from the defect moved by up to 1.3 Å, so the energy includes a change in the film itself.", "At one face or both, the electrode's atoms moved by a median of up to 0.8 Å against the film, so the energy includes its sliding or rearranging."]}, "run_times": ["r²SCAN+rVV10 relaxation of the film's bulk crystal in VASP (12 atoms): 830 s on 32 vCPUs (AMD EPYC).", "r²SCAN+rVV10, PBEsol, LDA, RPBE, TASK band edges of the film's bulk crystal in VASP (12 atoms): 117 s on 32 vCPUs (AMD EPYC).", "HSE06 band edges of the film's bulk crystal in VASP (12 atoms): 3,415 s on 32 vCPUs (AMD EPYC).", "r²SCAN+rVV10 Berry phases and PBEsol optical permittivity of the film's bulk crystal in VASP (12 atoms): 938 s on 32 vCPUs (AMD EPYC).", "r²SCAN+rVV10 relaxation of an electrode's bulk crystal in VASP (2 atoms): 217 s on 16 vCPUs (AMD EPYC).", "r²SCAN+rVV10 relaxation and single points of a molecule in VASP (2 atoms): 313 s on 16 vCPUs (AMD EPYC).", "search for an interface's structure with the learned potential PET-MAD, 2 runs (78 atoms): 348 to 415 s each on 32 vCPUs (AMD EPYC).", "first relaxation of a capacitor with the learned potential PET-MAD, 5 runs (90 to 114 atoms): 17 to 27 s each on 8 vCPUs (AMD EPYC, Intel Xeon).", "r²SCAN+rVV10 relaxation of a capacitor in VASP, with steps from PET-MAD, 9 runs (90 to 115 atoms): 1,007 to 5,083 s each on 32 vCPUs (AMD EPYC, Intel Xeon).", "search for a defect's site with the learned potential PET-MAD (114 atoms): 102 s on 32 vCPUs (Intel Xeon).", "r²SCAN+rVV10 single point of a capacitor in VASP, with Bader charges by critic2, 2 runs (114 to 115 atoms): 701 to 1,483 s each on 32 vCPUs (AMD EPYC, Intel Xeon).", "PBEsol, LDA, RPBE single points of a capacitor in VASP, 2 runs (114 to 115 atoms): 815 to 1,487 s each on 32 vCPUs (AMD EPYC).", "PBEsol single point of a capacitor in VASP, 2 runs (114 to 115 atoms): 1,480 to 1,792 s each on 32 vCPUs (AMD EPYC).", "r²SCAN+rVV10 single point of a capacitor with spin in VASP, 2 runs (114 to 115 atoms): 1,797 to 1,820 s each on 32 vCPUs (Intel Xeon).", "TASK single point of a capacitor in VASP (114 atoms): 727 s on 32 vCPUs (Intel Xeon).", "r²SCAN+rVV10 band edges and Berry phase of a crystal that repeats the film's middle in VASP (12 atoms): 73 s on 32 vCPUs (AMD EPYC)."]}